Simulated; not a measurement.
{"formula": "Y2NiGa7", "space_group": "P4mm", "property": "Bader charges", "method": {"name": "r²SCAN, with Bader's analysis of the density", "program": "our DFT code", "known_error": "In our tests on over 100 crystals, our DFT code's and VASP's mean charges of an element differed by 0.01 e in the median, and by about 0.3 e at most, in perchlorates, where our DFT code's match a calculation with all the electrons."}, "notes": ["Sites are numbered by element in the order of the structure's list, and are given only where an element's atoms differ by 0.05 e or more.", "A Bader charge is not an oxidation state: in a salt it's usually smaller, and in an alloy it also counts how the atoms share the space.", "Our own script averages the atoms' charges, and gives any maximum of the density on a bond between two like atoms of a non-metal or metalloid to those atoms.", "Electrons between the atoms, as in an electride, count as an atom's unless the density has a maximum there."], "values": {"mean_charges_e": {"Y": 1.67, "Ni": -0.83, "Ga": -0.36}, "charges_of_unlike_sites_e": {"Y1": 1.64, "Y2": 1.7, "Ga1": -0.49, "Ga2": -0.75, "Ga3": -0.51, "Ga4": -0.12, "Ga5": -0.26}, "mean_basin_volumes_Å3": {"Y": 16.7, "Ni": 16.4, "Ga": 18.8}}, "structure": {"cell": {"a": 4.168, "c": 10.443}, "sites": [["Y", "1a", 0, 0, 0], ["Y", "1b", 0.5, 0.5, 0.4773], ["Ni", "1a", 0, 0, 0.3471], ["Ga", "1a", 0, 0, 0.5655], ["Ga", "1b", 0.5, 0.5, 0.0905], ["Ga", "1b", 0.5, 0.5, 0.8606], ["Ga", "2c", 0.5, 0, 0.2425], ["Ga", "2c", 0.5, 0, 0.7205]], "relaxed_in": "r²SCAN", "starting_structure": "a guess, made by putting other elements into another crystal's structure, and relaxing or resizing it with learned potentials"}, "ground_state": {"method": "r²SCAN", "program": "our DFT code", "energy_above_hull_meV_per_atom": 47, "magnetic_order": "none"}, "run_times": {"this_property": ["Our DFT code, r²SCAN single point with Bader charges (10 atoms, 486 k-points): 42 s on 4 vCPUs (AMD EPYC)."]}}